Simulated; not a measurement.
{"series": "Thermal ALD from NiCp(NO) and AlH3(N(CH3)3)", "what_changes": "the film or its face", "about": "These values are gathered from the members' own records, and the series may have further members that aren't given here. A pair of members is compared in the methods that have both. The methods disagree on it if two put it in opposite orders, each by more than any stated margin, and it's otherwise too close to tell if one is within that margin. Signs are counted likewise. A percentage is null where the mean size is within the margin. Agreement between methods doesn't show that they're right.", "quantities": [{"quantity": "the lowest temperature at which the precursor by itself goes on depositing its metal, or a carbide, nitride, oxide or phosphide of it, in K", "methods_and_checks": ["Our own mean-field simulations of thermal ALD on one face of the film, every 25 °C from 50 to 650 °C, with rate constants from plane-wave DFT: rev-vdW-DF2's structures and vibrations, and each functional's single points. Doses are 10 Pa of the precursor for 2 s and 100 Pa of each co-reactant for 10 s. optB88-vdW is close kin to rev-vdW-DF2, and RPBE has no dispersion, which can give a molecule a false barrier to landing. The model has only the film's own surface and buries free carbon only where a quantity says so, so it can miss the decomposition that ends a real window. It assumes that by-products never return, so that an uphill cycle can run, that a dose of Si or B limits itself, and that just one layer of a compound film can react in a cycle, and mixes freely. It also assumes that H and a co-reactant's own species don't crowd the precursor's, though in DFT's layers they do. Many windows rest on that, so a note gives rev-vdW-DF2's value with shared crowding where it differs. Each cycle has its own list of steps, whose choice can change a carbon-bearing precursor's growth hundreds of times, and decide whether there is any. A full layer can jam, since a step's products need their whole size in it, which can give a false lack of growth. Growth can be very sensitive to those sizes: making one residue 7% smaller cut one cycle's a hundredfold, and giving fragments that differ only in H their own sizes, in place of one, moved some onsets by over 200 K, in several functionals alike. Growth counts as the film's where it's near its composition, the precursor doesn't go on depositing with its residues, and no one foreign solid stays favoured, with over one atom a nm² of its foreign elements on the face, through all the doses (in unlimited growth, the precursor's) of the last cycle, or of most of the last ones where they swing. One usually is after some dose, so a real film may be impure. Growth doesn't count as self-limited where a longer dose of the precursor, or of a co-reactant with Al or Zn, was found to raise the deposit steeply, to several layers. All four functionals put every checked deposition from a halide, a carbonyl or RuO4 too far uphill, by about half of its enthalpy's mean size, so a lack of growth, or etching, may be false even where they agree. This model missed our pass mark against published processes (70% of each outcome right, and temperatures within 50 K, better than guessing their median and 75% in order). So did an earlier version, whose cases guided its changes. It ran at its own doses, on flat faces, and is fitted to no case, but wasn't built blind to any. Growth counted, self-limited or not, at any temperature that the paper tried, unless one foreign solid stayed favoured. The figures are rev-vdW-DF2's. Its new cases are too few for a pass. Of 6 processes that grew the metal, it grew it in 3, but all of those are just old cases with one more dose. In 6 that grew an oxide or a nitride, it grew no metal, but nothing else either. For 7 precursors, its temperatures of decomposition were a mean 219 K from the published ones (42% of the absolute temperature; +162 K with its sign), or 120 K (23%; +40 K) if their carbon can become graphite, against 85 K for guessing their median. Many of the published ones are only upper bounds, and one is disputed. On the old cases, which are no test of the changes, it grew the metal in 19 of the 24 that did (RPBE in 4, and rev-vdW-DF2 in 2 if every adsorbate crowds every other), and wrongly in 3 of the 11 that didn't. It was off by 78 K (16%; +58 K) in 18 lowest reported temperatures of growth, against 47 K for guessing, and by 267 K (50%; +255 K) in 8 of decomposition, or 126 K (24%; +37 K) with graphite, against 86 K. Temperatures outside 50 to 650 °C count as those ends, and without graphite 9 of the 15 precursors didn't decompose below 650 °C. Most of the processes that grew the metal burn the ligands of Ru, Rh or Ir, and none confirms the model's growth from a chloride, or of a silicide or an aluminide. The model also missed our pass mark on published processes for Co, Cu, Ni, Pt, W and four nitrides, with no silicide or aluminide among them. They were listed beforehand, but the model was then changed after runs on closely related cycles, and a few weren't calculated. In rev-vdW-DF2 it grew the metal in 13 of 15 that did (7 if every adsorbate crowds every other, and 4 in RPBE), though two of those were only a Cu precursor's own decomposition. The count stayed at 13 until more of nitrogen's steps were added, which made it 14, but that came after these results had been seen, so the gain is no test. It grew the metal in just 2 of 12 more that had been set aside as poorer tests. It grew a conducting nitride in 2 of 10 that did, and only from 450 °C. Of 28 that gave an oxide, another nitride or nothing, it wrongly grew the conductor in 11 (4 with that crowding), and nothing in 14. With O₂ or O₃ as the only co-reactant, all 12 processes of Co, Cu, Ni and W really gave oxides, but it gave the metal in 7. It was off by a mean 122 K (23% of the absolute temperature; +89 K with its sign) in 11 lowest reported temperatures of growth, most of all on the nitrides, against 79 K for guessing their median. In 11 temperatures of decomposition, many only bounds and none on Cu or Ni, it was off by 264 K (51%; +264 K), or 135 K (26%; +84 K) with graphite, against 66 K. Those figures count as 650 °C the 2 that didn't grow below that, and the 7 that didn't decompose (1 with graphite)."], "members": [{"member": "NiAl(100)", "note": "No temperature can be given in r²SCAN+rVV10 and optB88-vdW. With shared crowding, none. Any metal from the precursor by itself grows at this compound face's rates, though it would soon cover the face, so such growth may be false. As the precursor lands, a ligand already lets go of much of its hold on the metal, so its binding includes that, and its first barriers aren't those of the whole molecule. Whether a search finds such a form is partly chance, and can make similar precursors' binding differ by over 2 eV. The precursor's carbon has no sink in the model's main runs, so any that stays shuts the face, and limits the growth by assumption. A lack of deposition by the precursor alone, or a window's upper end, is therefore no sign that it's stable. In the other limit, if its carbon can also become graphite with no barrier, which may be too easy, the precursor alone still stops up to 650 °C in rev-vdW-DF2. Other residues, or fragments that don't reach bare C, can still shut the face, so that is no sign of stability either. Near or below the simulated amounts of N* and O*, DFT's layers rebuild the face or react, so their saturation is unsure, and a real face may go on reacting.", "rev-vdW-DF2": 898.0, "RPBE": 923.0}, {"member": "NiAl(110)", "note": "No temperature can be given in rev-vdW-DF2, r²SCAN+rVV10, optB88-vdW and RPBE. In r²SCAN+rVV10 it may lie at a temperature above 673 K whose equations couldn't be integrated. The precursor's carbon has no sink in the model's main runs, so any that stays shuts the face, and limits the growth by assumption. A lack of deposition by the precursor alone, or a window's upper end, is therefore no sign that it's stable. In the other limit, if its carbon can also become graphite with no barrier, which may be too easy, the precursor alone still stops up to 650 °C in rev-vdW-DF2. Other residues, or fragments that don't reach bare C, can still shut the face, so that is no sign of stability either. Near or below the simulated amounts of O*, DFT's layers rebuild the face or react, so their saturation is unsure, and a real face may go on reacting."}, {"member": "Ni₂Al₃(10-11)", "note": "No temperature can be given in rev-vdW-DF2, r²SCAN+rVV10 and optB88-vdW. Any metal from the precursor by itself grows at this compound face's rates, though it would soon cover the face, so such growth may be false. The precursor's carbon has no sink in the model's main runs, so any that stays shuts the face, and limits the growth by assumption. A lack of deposition by the precursor alone, or a window's upper end, is therefore no sign that it's stable. In the other limit, if its carbon can also become graphite with no barrier, which may be too easy, the precursor alone still stops up to 650 °C in rev-vdW-DF2. Other residues, or fragments that don't reach bare C, can still shut the face, so that is no sign of stability either. Near or below the simulated amounts of N* and O*, DFT's layers rebuild the face or react, so their saturation is unsure, and a real face may go on reacting.", "RPBE": 923.0}]}, {"quantity": "the lowest temperature at which one dose of the precursor by itself leaves a C atom a nm² in broken ligands, in K", "methods_and_checks": ["Our own mean-field simulations of thermal ALD on one face of the film, every 25 °C from 50 to 650 °C, with rate constants from plane-wave DFT: rev-vdW-DF2's structures and vibrations, and each functional's single points. Doses are 10 Pa of the precursor for 2 s and 100 Pa of each co-reactant for 10 s. optB88-vdW is close kin to rev-vdW-DF2, and RPBE has no dispersion, which can give a molecule a false barrier to landing. The model has only the film's own surface and buries free carbon only where a quantity says so, so it can miss the decomposition that ends a real window. It assumes that by-products never return, so that an uphill cycle can run, that a dose of Si or B limits itself, and that just one layer of a compound film can react in a cycle, and mixes freely. It also assumes that H and a co-reactant's own species don't crowd the precursor's, though in DFT's layers they do. Many windows rest on that, so a note gives rev-vdW-DF2's value with shared crowding where it differs. Each cycle has its own list of steps, whose choice can change a carbon-bearing precursor's growth hundreds of times, and decide whether there is any. A full layer can jam, since a step's products need their whole size in it, which can give a false lack of growth. Growth can be very sensitive to those sizes: making one residue 7% smaller cut one cycle's a hundredfold, and giving fragments that differ only in H their own sizes, in place of one, moved some onsets by over 200 K, in several functionals alike. Growth counts as the film's where it's near its composition, the precursor doesn't go on depositing with its residues, and no one foreign solid stays favoured, with over one atom a nm² of its foreign elements on the face, through all the doses (in unlimited growth, the precursor's) of the last cycle, or of most of the last ones where they swing. One usually is after some dose, so a real film may be impure. Growth doesn't count as self-limited where a longer dose of the precursor, or of a co-reactant with Al or Zn, was found to raise the deposit steeply, to several layers. All four functionals put every checked deposition from a halide, a carbonyl or RuO4 too far uphill, by about half of its enthalpy's mean size, so a lack of growth, or etching, may be false even where they agree. This model missed our pass mark against published processes (70% of each outcome right, and temperatures within 50 K, better than guessing their median and 75% in order). So did an earlier version, whose cases guided its changes. It ran at its own doses, on flat faces, and is fitted to no case, but wasn't built blind to any. Growth counted, self-limited or not, at any temperature that the paper tried, unless one foreign solid stayed favoured. The figures are rev-vdW-DF2's. Its new cases are too few for a pass. Of 6 processes that grew the metal, it grew it in 3, but all of those are just old cases with one more dose. In 6 that grew an oxide or a nitride, it grew no metal, but nothing else either. For 7 precursors, its temperatures of decomposition were a mean 219 K from the published ones (42% of the absolute temperature; +162 K with its sign), or 120 K (23%; +40 K) if their carbon can become graphite, against 85 K for guessing their median. Many of the published ones are only upper bounds, and one is disputed. On the old cases, which are no test of the changes, it grew the metal in 19 of the 24 that did (RPBE in 4, and rev-vdW-DF2 in 2 if every adsorbate crowds every other), and wrongly in 3 of the 11 that didn't. It was off by 78 K (16%; +58 K) in 18 lowest reported temperatures of growth, against 47 K for guessing, and by 267 K (50%; +255 K) in 8 of decomposition, or 126 K (24%; +37 K) with graphite, against 86 K. Temperatures outside 50 to 650 °C count as those ends, and without graphite 9 of the 15 precursors didn't decompose below 650 °C. Most of the processes that grew the metal burn the ligands of Ru, Rh or Ir, and none confirms the model's growth from a chloride, or of a silicide or an aluminide. The model also missed our pass mark on published processes for Co, Cu, Ni, Pt, W and four nitrides, with no silicide or aluminide among them. They were listed beforehand, but the model was then changed after runs on closely related cycles, and a few weren't calculated. In rev-vdW-DF2 it grew the metal in 13 of 15 that did (7 if every adsorbate crowds every other, and 4 in RPBE), though two of those were only a Cu precursor's own decomposition. The count stayed at 13 until more of nitrogen's steps were added, which made it 14, but that came after these results had been seen, so the gain is no test. It grew the metal in just 2 of 12 more that had been set aside as poorer tests. It grew a conducting nitride in 2 of 10 that did, and only from 450 °C. Of 28 that gave an oxide, another nitride or nothing, it wrongly grew the conductor in 11 (4 with that crowding), and nothing in 14. With O₂ or O₃ as the only co-reactant, all 12 processes of Co, Cu, Ni and W really gave oxides, but it gave the metal in 7. It was off by a mean 122 K (23% of the absolute temperature; +89 K with its sign) in 11 lowest reported temperatures of growth, most of all on the nitrides, against 79 K for guessing their median. In 11 temperatures of decomposition, many only bounds and none on Cu or Ni, it was off by 264 K (51%; +264 K), or 135 K (26%; +84 K) with graphite, against 66 K. Those figures count as 650 °C the 2 that didn't grow below that, and the 7 that didn't decompose (1 with graphite)."], "members": [{"member": "NiAl(100)", "note": "With shared crowding, 448 K. Any metal from the precursor by itself grows at this compound face's rates, though it would soon cover the face, so such growth may be false. As the precursor lands, a ligand already lets go of much of its hold on the metal, so its binding includes that, and its first barriers aren't those of the whole molecule. Whether a search finds such a form is partly chance, and can make similar precursors' binding differ by over 2 eV. The precursor's carbon has no sink in the model's main runs, so any that stays shuts the face, and limits the growth by assumption. A lack of deposition by the precursor alone, or a window's upper end, is therefore no sign that it's stable. In the other limit, if its carbon can also become graphite with no barrier, which may be too easy, the precursor alone still stops up to 650 °C in rev-vdW-DF2. Other residues, or fragments that don't reach bare C, can still shut the face, so that is no sign of stability either. Near or below the simulated amounts of N* and O*, DFT's layers rebuild the face or react, so their saturation is unsure, and a real face may go on reacting.", "rev-vdW-DF2": 698.0, "r²SCAN+rVV10": 498.0, "optB88-vdW": 848.0, "RPBE": 798.0}, {"member": "NiAl(110)", "note": "The precursor's carbon has no sink in the model's main runs, so any that stays shuts the face, and limits the growth by assumption. A lack of deposition by the precursor alone, or a window's upper end, is therefore no sign that it's stable. In the other limit, if its carbon can also become graphite with no barrier, which may be too easy, the precursor alone still stops up to 650 °C in rev-vdW-DF2. Other residues, or fragments that don't reach bare C, can still shut the face, so that is no sign of stability either. Near or below the simulated amounts of O*, DFT's layers rebuild the face or react, so their saturation is unsure, and a real face may go on reacting.", "rev-vdW-DF2": 598.0, "r²SCAN+rVV10": 623.0, "optB88-vdW": 598.0, "RPBE": 698.0}, {"member": "Ni₂Al₃(10-11)", "note": "Any metal from the precursor by itself grows at this compound face's rates, though it would soon cover the face, so such growth may be false. The precursor's carbon has no sink in the model's main runs, so any that stays shuts the face, and limits the growth by assumption. A lack of deposition by the precursor alone, or a window's upper end, is therefore no sign that it's stable. In the other limit, if its carbon can also become graphite with no barrier, which may be too easy, the precursor alone still stops up to 650 °C in rev-vdW-DF2. Other residues, or fragments that don't reach bare C, can still shut the face, so that is no sign of stability either. Near or below the simulated amounts of N* and O*, DFT's layers rebuild the face or react, so their saturation is unsure, and a real face may go on reacting.", "rev-vdW-DF2": 498.0, "r²SCAN+rVV10": 548.0, "optB88-vdW": 523.0, "RPBE": 548.0}], "agreement": {"margin": 25.0, "all methods but RPBE": {"on_each_member's_sign": {"agree": 3, "disagree": 0}, "on_each_pair's_order": {"agree": 1, "disagree": 2}}, "all methods": {"on_each_member's_sign": {"agree": 3, "disagree": 0}, "on_each_pair's_order": {"agree": 1, "disagree": 2}}, "r²SCAN+rVV10 against rev-vdW-DF2": {"on_each_member's_sign": {"agree": 3, "disagree": 0}, "on_each_pair's_order": {"agree": 1, "disagree": 2}, "mean_difference": -41.7, "mean_absolute_difference_as_percent_of_the_mean_size": 15.3, "mean_absolute_difference_in_changes_between_members_as_percent_of_their_mean_size": 125.0}, "optB88-vdW against rev-vdW-DF2": {"on_each_member's_sign": {"agree": 3, "disagree": 0}, "on_each_pair's_order": {"agree": 3, "disagree": 0}, "mean_difference": 58.3, "mean_absolute_difference_as_percent_of_the_mean_size": 9.8, "mean_absolute_difference_in_changes_between_members_as_percent_of_their_mean_size": 75.0}, "RPBE against rev-vdW-DF2": {"on_each_member's_sign": {"agree": 3, "disagree": 0}, "on_each_pair's_order": {"agree": 3, "disagree": 0}, "mean_difference": 83.3, "mean_absolute_difference_as_percent_of_the_mean_size": 13.9, "mean_absolute_difference_in_changes_between_members_as_percent_of_their_mean_size": 25.0}}}, {"quantity": "the width of the film's window of self-limited growth up to 400 °C, in K (25 for each temperature in it)", "methods_and_checks": ["Our own mean-field simulations of thermal ALD on one face of the film, every 25 °C from 50 to 650 °C, with rate constants from plane-wave DFT: rev-vdW-DF2's structures and vibrations, and each functional's single points. Doses are 10 Pa of the precursor for 2 s and 100 Pa of each co-reactant for 10 s. optB88-vdW is close kin to rev-vdW-DF2, and RPBE has no dispersion, which can give a molecule a false barrier to landing. The model has only the film's own surface and buries free carbon only where a quantity says so, so it can miss the decomposition that ends a real window. It assumes that by-products never return, so that an uphill cycle can run, that a dose of Si or B limits itself, and that just one layer of a compound film can react in a cycle, and mixes freely. It also assumes that H and a co-reactant's own species don't crowd the precursor's, though in DFT's layers they do. Many windows rest on that, so a note gives rev-vdW-DF2's value with shared crowding where it differs. Each cycle has its own list of steps, whose choice can change a carbon-bearing precursor's growth hundreds of times, and decide whether there is any. A full layer can jam, since a step's products need their whole size in it, which can give a false lack of growth. Growth can be very sensitive to those sizes: making one residue 7% smaller cut one cycle's a hundredfold, and giving fragments that differ only in H their own sizes, in place of one, moved some onsets by over 200 K, in several functionals alike. Growth counts as the film's where it's near its composition, the precursor doesn't go on depositing with its residues, and no one foreign solid stays favoured, with over one atom a nm² of its foreign elements on the face, through all the doses (in unlimited growth, the precursor's) of the last cycle, or of most of the last ones where they swing. One usually is after some dose, so a real film may be impure. Growth doesn't count as self-limited where a longer dose of the precursor, or of a co-reactant with Al or Zn, was found to raise the deposit steeply, to several layers. All four functionals put every checked deposition from a halide, a carbonyl or RuO4 too far uphill, by about half of its enthalpy's mean size, so a lack of growth, or etching, may be false even where they agree. This model missed our pass mark against published processes (70% of each outcome right, and temperatures within 50 K, better than guessing their median and 75% in order). So did an earlier version, whose cases guided its changes. It ran at its own doses, on flat faces, and is fitted to no case, but wasn't built blind to any. Growth counted, self-limited or not, at any temperature that the paper tried, unless one foreign solid stayed favoured. The figures are rev-vdW-DF2's. Its new cases are too few for a pass. Of 6 processes that grew the metal, it grew it in 3, but all of those are just old cases with one more dose. In 6 that grew an oxide or a nitride, it grew no metal, but nothing else either. For 7 precursors, its temperatures of decomposition were a mean 219 K from the published ones (42% of the absolute temperature; +162 K with its sign), or 120 K (23%; +40 K) if their carbon can become graphite, against 85 K for guessing their median. Many of the published ones are only upper bounds, and one is disputed. On the old cases, which are no test of the changes, it grew the metal in 19 of the 24 that did (RPBE in 4, and rev-vdW-DF2 in 2 if every adsorbate crowds every other), and wrongly in 3 of the 11 that didn't. It was off by 78 K (16%; +58 K) in 18 lowest reported temperatures of growth, against 47 K for guessing, and by 267 K (50%; +255 K) in 8 of decomposition, or 126 K (24%; +37 K) with graphite, against 86 K. Temperatures outside 50 to 650 °C count as those ends, and without graphite 9 of the 15 precursors didn't decompose below 650 °C. Most of the processes that grew the metal burn the ligands of Ru, Rh or Ir, and none confirms the model's growth from a chloride, or of a silicide or an aluminide. The model also missed our pass mark on published processes for Co, Cu, Ni, Pt, W and four nitrides, with no silicide or aluminide among them. They were listed beforehand, but the model was then changed after runs on closely related cycles, and a few weren't calculated. In rev-vdW-DF2 it grew the metal in 13 of 15 that did (7 if every adsorbate crowds every other, and 4 in RPBE), though two of those were only a Cu precursor's own decomposition. The count stayed at 13 until more of nitrogen's steps were added, which made it 14, but that came after these results had been seen, so the gain is no test. It grew the metal in just 2 of 12 more that had been set aside as poorer tests. It grew a conducting nitride in 2 of 10 that did, and only from 450 °C. Of 28 that gave an oxide, another nitride or nothing, it wrongly grew the conductor in 11 (4 with that crowding), and nothing in 14. With O₂ or O₃ as the only co-reactant, all 12 processes of Co, Cu, Ni and W really gave oxides, but it gave the metal in 7. It was off by a mean 122 K (23% of the absolute temperature; +89 K with its sign) in 11 lowest reported temperatures of growth, most of all on the nitrides, against 79 K for guessing their median. In 11 temperatures of decomposition, many only bounds and none on Cu or Ni, it was off by 264 K (51%; +264 K), or 135 K (26%; +84 K) with graphite, against 66 K. Those figures count as 650 °C the 2 that didn't grow below that, and the 7 that didn't decompose (1 with graphite)."], "members": [{"member": "NiAl(100)", "note": "Any metal from the precursor by itself grows at this compound face's rates, though it would soon cover the face, so such growth may be false. As the precursor lands, a ligand already lets go of much of its hold on the metal, so its binding includes that, and its first barriers aren't those of the whole molecule. Whether a search finds such a form is partly chance, and can make similar precursors' binding differ by over 2 eV. The precursor's carbon has no sink in the model's main runs, so any that stays shuts the face, and limits the growth by assumption. A lack of deposition by the precursor alone, or a window's upper end, is therefore no sign that it's stable. In the other limit, if its carbon can also become graphite with no barrier, which may be too easy, the precursor alone still stops up to 650 °C in rev-vdW-DF2. Other residues, or fragments that don't reach bare C, can still shut the face, so that is no sign of stability either. Near or below the simulated amounts of N* and O*, DFT's layers rebuild the face or react, so their saturation is unsure, and a real face may go on reacting.", "rev-vdW-DF2": 0.0, "r²SCAN+rVV10": 0.0, "optB88-vdW": 0.0, "RPBE": 0.0}, {"member": "NiAl(110)", "note": "The precursor's carbon has no sink in the model's main runs, so any that stays shuts the face, and limits the growth by assumption. A lack of deposition by the precursor alone, or a window's upper end, is therefore no sign that it's stable. In the other limit, if its carbon can also become graphite with no barrier, which may be too easy, the precursor alone still stops up to 650 °C in rev-vdW-DF2. Other residues, or fragments that don't reach bare C, can still shut the face, so that is no sign of stability either. Near or below the simulated amounts of O*, DFT's layers rebuild the face or react, so their saturation is unsure, and a real face may go on reacting.", "rev-vdW-DF2": 0.0, "r²SCAN+rVV10": 0.0, "optB88-vdW": 0.0, "RPBE": 0.0}, {"member": "Ni₂Al₃(10-11)", "note": "Any metal from the precursor by itself grows at this compound face's rates, though it would soon cover the face, so such growth may be false. The precursor's carbon has no sink in the model's main runs, so any that stays shuts the face, and limits the growth by assumption. A lack of deposition by the precursor alone, or a window's upper end, is therefore no sign that it's stable. In the other limit, if its carbon can also become graphite with no barrier, which may be too easy, the precursor alone still stops up to 650 °C in rev-vdW-DF2. Other residues, or fragments that don't reach bare C, can still shut the face, so that is no sign of stability either. Near or below the simulated amounts of N* and O*, DFT's layers rebuild the face or react, so their saturation is unsure, and a real face may go on reacting.", "rev-vdW-DF2": 0.0, "r²SCAN+rVV10": 0.0, "optB88-vdW": 0.0, "RPBE": 0.0}], "agreement": {"margin": 25.0, "all methods but RPBE": {"on_each_member's_sign": {"agree": 0, "disagree": 0, "too_close_to_tell": 3}, "on_each_pair's_order": {"agree": 0, "disagree": 0, "too_close_to_tell": 3}}, "all methods": {"on_each_member's_sign": {"agree": 0, "disagree": 0, "too_close_to_tell": 3}, "on_each_pair's_order": {"agree": 0, "disagree": 0, "too_close_to_tell": 3}}, "r²SCAN+rVV10 against rev-vdW-DF2": {"on_each_member's_sign": {"agree": 0, "disagree": 0, "too_close_to_tell": 3}, "on_each_pair's_order": {"agree": 0, "disagree": 0, "too_close_to_tell": 3}, "mean_difference": 0.0, "mean_absolute_difference_as_percent_of_the_mean_size": null, "mean_absolute_difference_in_changes_between_members_as_percent_of_their_mean_size": null}, "optB88-vdW against rev-vdW-DF2": {"on_each_member's_sign": {"agree": 0, "disagree": 0, "too_close_to_tell": 3}, "on_each_pair's_order": {"agree": 0, "disagree": 0, "too_close_to_tell": 3}, "mean_difference": 0.0, "mean_absolute_difference_as_percent_of_the_mean_size": null, "mean_absolute_difference_in_changes_between_members_as_percent_of_their_mean_size": null}, "RPBE against rev-vdW-DF2": {"on_each_member's_sign": {"agree": 0, "disagree": 0, "too_close_to_tell": 3}, "on_each_pair's_order": {"agree": 0, "disagree": 0, "too_close_to_tell": 3}, "mean_difference": 0.0, "mean_absolute_difference_as_percent_of_the_mean_size": null, "mean_absolute_difference_in_changes_between_members_as_percent_of_their_mean_size": null}}}]}